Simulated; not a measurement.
{"series": "Cu as a solute at steps", "what_changes": "the surface and its step", "about": "These values are gathered from the members' own records, and the series may have further members that aren't given here. A pair of members is compared in the methods that have both. The methods disagree on it if two put it in opposite orders, each by more than any stated margin, and it's otherwise too close to tell if one is within that margin. Signs are counted likewise. A percentage is null where the mean size is within the margin. Agreement between methods doesn't show that they're right.", "quantities": [{"quantity": "the binding to the step, in eV", "methods_and_checks": [{"for": ["the A step (close-packed, with a square microfacet) on Ru(0001)", "the B step (close-packed, with a triangular microfacet) on Ir(111)", "the B step (close-packed, with a triangular microfacet) on Pt(111)", "the B step (close-packed, with a triangular microfacet) on Rh(111)", "the B step (close-packed, with a triangular microfacet) on Ru(0001)", "the step along [1-11] on Mo(110)", "the step along [1-11] on W(110)"], "about": "Single points in VASP on PBEsol's structures, each stretched to the method's own bulk lattice, at 0 K and with no reconstruction. The method missed our check of whether guests gather at steps: r²SCAN+rVV10 matched 27 of 29 observations on our usual k-mesh, but so does always guessing steps. The cell's size is the largest numerical error that we found. In PBEsol tests of guests on Cu, Mo and Ru, terraces about 1.5 times as wide moved the binding by 0.01 to 0.12 eV, which is 5 to 40% of those over 0.1 eV."}, {"for": ["the B step (close-packed, with a triangular microfacet) on Al(111)"], "about": "Single points in VASP on PBEsol's structures, each stretched to the method's own bulk lattice, at 0 K and with no reconstruction. The k-mesh is about 1.7 times as dense each way as our usual one. The method missed our check of whether guests gather at steps: r²SCAN+rVV10 matched 27 of 29 observations on our usual k-mesh, but so does always guessing steps. The cell's size is the largest numerical error that we found. In PBEsol tests of guests on Cu, Mo and Ru, terraces about 1.5 times as wide moved the binding by 0.01 to 0.12 eV, which is 5 to 40% of those over 0.1 eV."}, {"for": ["the B step (close-packed, with a triangular microfacet) on fcc Co(111)"], "about": "Single points in VASP on PBEsol's structures, each stretched to the method's own bulk lattice, at 0 K and with no reconstruction. The method missed our check of whether guests gather at steps: r²SCAN+rVV10 matched 27 of 29 observations on our usual k-mesh, but so does always guessing steps. The cell's size is the largest numerical error that we found. In PBEsol tests of guests on Cu, Mo and Ru, terraces about 1.5 times as wide moved the binding by 0.01 to 0.12 eV, which is 5 to 40% of those over 0.1 eV. For cobalt, r²SCAN+rVV10 may be unreliable. Unlike PBEsol, RPBE and the LDA, it puts the fcc crystal below the hcp one in our runs, and its energies of steps on fcc Co(100) are 53 to 71% above PBEsol's."}], "members": [{"member": "the A step (close-packed, with a square microfacet) on Ru(0001)", "r²SCAN+rVV10": 0.37, "PBEsol": 0.41, "RPBE": 0.35}, {"member": "the B step (close-packed, with a triangular microfacet) on Al(111)", "r²SCAN+rVV10": 0.12, "PBEsol": 0.14, "RPBE": 0.17}, {"member": "the B step (close-packed, with a triangular microfacet) on Ir(111)", "r²SCAN+rVV10": 0.49, "PBEsol": 0.51, "RPBE": 0.42}, {"member": "the B step (close-packed, with a triangular microfacet) on Pt(111)", "note": "This metal is nearly magnetic, and spin wasn't tried, so r²SCAN+rVV10's values may not be of its lowest state.", "r²SCAN+rVV10": 0.17, "PBEsol": 0.22, "RPBE": 0.15}, {"member": "the B step (close-packed, with a triangular microfacet) on Rh(111)", "note": "This metal is nearly magnetic, and spin wasn't tried, so r²SCAN+rVV10's values may not be of its lowest state.", "r²SCAN+rVV10": 0.23, "PBEsol": 0.26, "RPBE": 0.2}, {"member": "the B step (close-packed, with a triangular microfacet) on Ru(0001)", "r²SCAN+rVV10": 0.17, "PBEsol": 0.22, "RPBE": 0.17}, {"member": "the B step (close-packed, with a triangular microfacet) on fcc Co(111)", "r²SCAN+rVV10": 0.34, "PBEsol": 0.24, "RPBE": 0.25}, {"member": "the step along [1-11] on Mo(110)", "r²SCAN+rVV10": 0.34, "PBEsol": 0.32, "RPBE": 0.3}, {"member": "the step along [1-11] on W(110)", "r²SCAN+rVV10": 0.54, "PBEsol": 0.54, "RPBE": 0.4}], "agreement": {"margin": 0.05, "all methods": {"on_each_member's_sign": {"agree": 9, "disagree": 0}, "on_each_pair's_order": {"agree": 22, "disagree": 0, "too_close_to_tell": 14}}, "PBEsol against r²SCAN+rVV10": {"on_each_member's_sign": {"agree": 9, "disagree": 0}, "on_each_pair's_order": {"agree": 24, "disagree": 0, "too_close_to_tell": 12}, "mean_difference": 0.01, "mean_absolute_difference_as_percent_of_the_mean_size": 11.9, "mean_absolute_difference_in_changes_between_members_as_percent_of_their_mean_size": 28.6}, "RPBE against r²SCAN+rVV10": {"on_each_member's_sign": {"agree": 9, "disagree": 0}, "on_each_pair's_order": {"agree": 24, "disagree": 0, "too_close_to_tell": 12}, "mean_difference": -0.04, "mean_absolute_difference_as_percent_of_the_mean_size": 16.6, "mean_absolute_difference_in_changes_between_members_as_percent_of_their_mean_size": 36.5}}}, {"quantity": "the energy in the edge, relative to that in the terrace, in eV", "methods_and_checks": [{"for": ["the A step (close-packed, with a square microfacet) on Ru(0001)", "the B step (close-packed, with a triangular microfacet) on Ir(111)", "the B step (close-packed, with a triangular microfacet) on Pt(111)", "the B step (close-packed, with a triangular microfacet) on Rh(111)", "the B step (close-packed, with a triangular microfacet) on Ru(0001)", "the step along [1-11] on Mo(110)", "the step along [1-11] on W(110)"], "about": "Single points in VASP on PBEsol's structures, each stretched to the method's own bulk lattice, at 0 K and with no reconstruction. The method missed our check of whether guests gather at steps: r²SCAN+rVV10 matched 27 of 29 observations on our usual k-mesh, but so does always guessing steps. The cell's size is the largest numerical error that we found. In PBEsol tests of guests on Cu, Mo and Ru, terraces about 1.5 times as wide moved the binding by 0.01 to 0.12 eV, which is 5 to 40% of those over 0.1 eV."}, {"for": ["the B step (close-packed, with a triangular microfacet) on Al(111)"], "about": "Single points in VASP on PBEsol's structures, each stretched to the method's own bulk lattice, at 0 K and with no reconstruction. The k-mesh is about 1.7 times as dense each way as our usual one. The method missed our check of whether guests gather at steps: r²SCAN+rVV10 matched 27 of 29 observations on our usual k-mesh, but so does always guessing steps. The cell's size is the largest numerical error that we found. In PBEsol tests of guests on Cu, Mo and Ru, terraces about 1.5 times as wide moved the binding by 0.01 to 0.12 eV, which is 5 to 40% of those over 0.1 eV."}, {"for": ["the B step (close-packed, with a triangular microfacet) on fcc Co(111)"], "about": "Single points in VASP on PBEsol's structures, each stretched to the method's own bulk lattice, at 0 K and with no reconstruction. The method missed our check of whether guests gather at steps: r²SCAN+rVV10 matched 27 of 29 observations on our usual k-mesh, but so does always guessing steps. The cell's size is the largest numerical error that we found. In PBEsol tests of guests on Cu, Mo and Ru, terraces about 1.5 times as wide moved the binding by 0.01 to 0.12 eV, which is 5 to 40% of those over 0.1 eV. For cobalt, r²SCAN+rVV10 may be unreliable. Unlike PBEsol, RPBE and the LDA, it puts the fcc crystal below the hcp one in our runs, and its energies of steps on fcc Co(100) are 53 to 71% above PBEsol's."}], "members": [{"member": "the A step (close-packed, with a square microfacet) on Ru(0001)", "r²SCAN+rVV10": -0.37, "PBEsol": -0.41, "RPBE": -0.35}, {"member": "the B step (close-packed, with a triangular microfacet) on Al(111)", "r²SCAN+rVV10": -0.12, "PBEsol": -0.14, "RPBE": -0.17}, {"member": "the B step (close-packed, with a triangular microfacet) on Ir(111)", "r²SCAN+rVV10": -0.49, "PBEsol": -0.51, "RPBE": -0.42}, {"member": "the B step (close-packed, with a triangular microfacet) on Pt(111)", "note": "This metal is nearly magnetic, and spin wasn't tried, so r²SCAN+rVV10's values may not be of its lowest state.", "r²SCAN+rVV10": -0.17, "PBEsol": -0.22, "RPBE": -0.15}, {"member": "the B step (close-packed, with a triangular microfacet) on Rh(111)", "note": "This metal is nearly magnetic, and spin wasn't tried, so r²SCAN+rVV10's values may not be of its lowest state.", "r²SCAN+rVV10": -0.23, "PBEsol": -0.26, "RPBE": -0.2}, {"member": "the B step (close-packed, with a triangular microfacet) on Ru(0001)", "r²SCAN+rVV10": -0.17, "PBEsol": -0.22, "RPBE": -0.17}, {"member": "the B step (close-packed, with a triangular microfacet) on fcc Co(111)", "r²SCAN+rVV10": -0.34, "PBEsol": -0.24, "RPBE": -0.25}, {"member": "the step along [1-11] on Mo(110)", "r²SCAN+rVV10": -0.34, "PBEsol": -0.32, "RPBE": -0.29}, {"member": "the step along [1-11] on W(110)", "r²SCAN+rVV10": -0.5, "PBEsol": -0.47, "RPBE": -0.45}], "agreement": {"margin": 0.05, "all methods": {"on_each_member's_sign": {"agree": 9, "disagree": 0}, "on_each_pair's_order": {"agree": 23, "disagree": 0, "too_close_to_tell": 13}}, "PBEsol against r²SCAN+rVV10": {"on_each_member's_sign": {"agree": 9, "disagree": 0}, "on_each_pair's_order": {"agree": 24, "disagree": 0, "too_close_to_tell": 12}, "mean_difference": -0.00667, "mean_absolute_difference_as_percent_of_the_mean_size": 13.2, "mean_absolute_difference_in_changes_between_members_as_percent_of_their_mean_size": 32.4}, "RPBE against r²SCAN+rVV10": {"on_each_member's_sign": {"agree": 9, "disagree": 0}, "on_each_pair's_order": {"agree": 25, "disagree": 0, "too_close_to_tell": 11}, "mean_difference": 0.0311, "mean_absolute_difference_as_percent_of_the_mean_size": 13.9, "mean_absolute_difference_in_changes_between_members_as_percent_of_their_mean_size": 28.8}}}, {"quantity": "the energy in the foot, relative to that in the terrace, in eV", "methods_and_checks": [{"for": ["the A step (close-packed, with a square microfacet) on Ru(0001)", "the B step (close-packed, with a triangular microfacet) on Ir(111)", "the B step (close-packed, with a triangular microfacet) on Pt(111)", "the B step (close-packed, with a triangular microfacet) on Rh(111)", "the B step (close-packed, with a triangular microfacet) on Ru(0001)", "the step along [1-11] on Mo(110)", "the step along [1-11] on W(110)"], "about": "Single points in VASP on PBEsol's structures, each stretched to the method's own bulk lattice, at 0 K and with no reconstruction. The method missed our check of whether guests gather at steps: r²SCAN+rVV10 matched 27 of 29 observations on our usual k-mesh, but so does always guessing steps. The cell's size is the largest numerical error that we found. In PBEsol tests of guests on Cu, Mo and Ru, terraces about 1.5 times as wide moved the binding by 0.01 to 0.12 eV, which is 5 to 40% of those over 0.1 eV."}, {"for": ["the B step (close-packed, with a triangular microfacet) on Al(111)"], "about": "Single points in VASP on PBEsol's structures, each stretched to the method's own bulk lattice, at 0 K and with no reconstruction. The k-mesh is about 1.7 times as dense each way as our usual one. The method missed our check of whether guests gather at steps: r²SCAN+rVV10 matched 27 of 29 observations on our usual k-mesh, but so does always guessing steps. The cell's size is the largest numerical error that we found. In PBEsol tests of guests on Cu, Mo and Ru, terraces about 1.5 times as wide moved the binding by 0.01 to 0.12 eV, which is 5 to 40% of those over 0.1 eV."}, {"for": ["the B step (close-packed, with a triangular microfacet) on fcc Co(111)"], "about": "Single points in VASP on PBEsol's structures, each stretched to the method's own bulk lattice, at 0 K and with no reconstruction. The method missed our check of whether guests gather at steps: r²SCAN+rVV10 matched 27 of 29 observations on our usual k-mesh, but so does always guessing steps. The cell's size is the largest numerical error that we found. In PBEsol tests of guests on Cu, Mo and Ru, terraces about 1.5 times as wide moved the binding by 0.01 to 0.12 eV, which is 5 to 40% of those over 0.1 eV. For cobalt, r²SCAN+rVV10 may be unreliable. Unlike PBEsol, RPBE and the LDA, it puts the fcc crystal below the hcp one in our runs, and its energies of steps on fcc Co(100) are 53 to 71% above PBEsol's."}], "members": [{"member": "the A step (close-packed, with a square microfacet) on Ru(0001)", "r²SCAN+rVV10": 0.32, "PBEsol": 0.34, "RPBE": 0.3}, {"member": "the B step (close-packed, with a triangular microfacet) on Al(111)", "r²SCAN+rVV10": 0.11, "PBEsol": 0.1, "RPBE": 0.12}, {"member": "the B step (close-packed, with a triangular microfacet) on Ir(111)", "r²SCAN+rVV10": 0.42, "PBEsol": 0.47, "RPBE": 0.42}, {"member": "the B step (close-packed, with a triangular microfacet) on Pt(111)", "note": "This metal is nearly magnetic, and spin wasn't tried, so r²SCAN+rVV10's values may not be of its lowest state.", "r²SCAN+rVV10": 0.0, "PBEsol": 0.04, "RPBE": -0.01}, {"member": "the B step (close-packed, with a triangular microfacet) on Rh(111)", "note": "This metal is nearly magnetic, and spin wasn't tried, so r²SCAN+rVV10's values may not be of its lowest state.", "r²SCAN+rVV10": 0.29, "PBEsol": 0.34, "RPBE": 0.29}, {"member": "the B step (close-packed, with a triangular microfacet) on Ru(0001)", "r²SCAN+rVV10": 0.65, "PBEsol": 0.67, "RPBE": 0.63}, {"member": "the B step (close-packed, with a triangular microfacet) on fcc Co(111)", "r²SCAN+rVV10": 0.2, "PBEsol": 0.25, "RPBE": 0.23}, {"member": "the step along [1-11] on Mo(110)", "r²SCAN+rVV10": 0.64, "PBEsol": 0.62, "RPBE": 0.62}, {"member": "the step along [1-11] on W(110)", "r²SCAN+rVV10": 0.72, "PBEsol": 0.69, "RPBE": 0.67}], "agreement": {"margin": 0.05, "all methods": {"on_each_member's_sign": {"agree": 8, "disagree": 0, "too_close_to_tell": 1}, "on_each_pair's_order": {"agree": 32, "disagree": 0, "too_close_to_tell": 4}}, "PBEsol against r²SCAN+rVV10": {"on_each_member's_sign": {"agree": 8, "disagree": 0, "too_close_to_tell": 1}, "on_each_pair's_order": {"agree": 33, "disagree": 0, "too_close_to_tell": 3}, "mean_difference": 0.0189, "mean_absolute_difference_as_percent_of_the_mean_size": 8.7, "mean_absolute_difference_in_changes_between_members_as_percent_of_their_mean_size": 12.2}, "RPBE against r²SCAN+rVV10": {"on_each_member's_sign": {"agree": 8, "disagree": 0, "too_close_to_tell": 1}, "on_each_pair's_order": {"agree": 32, "disagree": 0, "too_close_to_tell": 4}, "mean_difference": -0.00889, "mean_absolute_difference_as_percent_of_the_mean_size": 4.8, "mean_absolute_difference_in_changes_between_members_as_percent_of_their_mean_size": 8.5}}}, {"quantity": "the energy added against the step, relative to that in the terrace, in eV", "methods_and_checks": [{"for": ["the A step (close-packed, with a square microfacet) on Ru(0001)", "the B step (close-packed, with a triangular microfacet) on Ir(111)", "the B step (close-packed, with a triangular microfacet) on Pt(111)", "the B step (close-packed, with a triangular microfacet) on Rh(111)", "the B step (close-packed, with a triangular microfacet) on Ru(0001)", "the step along [1-11] on Mo(110)", "the step along [1-11] on W(110)"], "about": "Single points in VASP on PBEsol's structures, each stretched to the method's own bulk lattice, at 0 K and with no reconstruction. The method missed our check of whether guests gather at steps: r²SCAN+rVV10 matched 27 of 29 observations on our usual k-mesh, but so does always guessing steps. The cell's size is the largest numerical error that we found. In PBEsol tests of guests on Cu, Mo and Ru, terraces about 1.5 times as wide moved the binding by 0.01 to 0.12 eV, which is 5 to 40% of those over 0.1 eV."}, {"for": ["the B step (close-packed, with a triangular microfacet) on Al(111)"], "about": "Single points in VASP on PBEsol's structures, each stretched to the method's own bulk lattice, at 0 K and with no reconstruction. The k-mesh is about 1.7 times as dense each way as our usual one. The method missed our check of whether guests gather at steps: r²SCAN+rVV10 matched 27 of 29 observations on our usual k-mesh, but so does always guessing steps. The cell's size is the largest numerical error that we found. In PBEsol tests of guests on Cu, Mo and Ru, terraces about 1.5 times as wide moved the binding by 0.01 to 0.12 eV, which is 5 to 40% of those over 0.1 eV."}, {"for": ["the B step (close-packed, with a triangular microfacet) on fcc Co(111)"], "about": "Single points in VASP on PBEsol's structures, each stretched to the method's own bulk lattice, at 0 K and with no reconstruction. The method missed our check of whether guests gather at steps: r²SCAN+rVV10 matched 27 of 29 observations on our usual k-mesh, but so does always guessing steps. The cell's size is the largest numerical error that we found. In PBEsol tests of guests on Cu, Mo and Ru, terraces about 1.5 times as wide moved the binding by 0.01 to 0.12 eV, which is 5 to 40% of those over 0.1 eV. For cobalt, r²SCAN+rVV10 may be unreliable. Unlike PBEsol, RPBE and the LDA, it puts the fcc crystal below the hcp one in our runs, and its energies of steps on fcc Co(100) are 53 to 71% above PBEsol's."}], "members": [{"member": "the A step (close-packed, with a square microfacet) on Ru(0001)", "r²SCAN+rVV10": -0.23, "PBEsol": -0.28, "RPBE": -0.27}, {"member": "the B step (close-packed, with a triangular microfacet) on Al(111)", "r²SCAN+rVV10": 0.16, "PBEsol": 0.1, "RPBE": 0.05}, {"member": "the B step (close-packed, with a triangular microfacet) on Ir(111)", "r²SCAN+rVV10": -0.32, "PBEsol": -0.37, "RPBE": -0.31}, {"member": "the B step (close-packed, with a triangular microfacet) on Pt(111)", "note": "This metal is nearly magnetic, and spin wasn't tried, so r²SCAN+rVV10's values may not be of its lowest state.", "r²SCAN+rVV10": 0.01, "PBEsol": -0.04, "RPBE": 0.01}, {"member": "the B step (close-packed, with a triangular microfacet) on Rh(111)", "note": "This metal is nearly magnetic, and spin wasn't tried, so r²SCAN+rVV10's values may not be of its lowest state.", "r²SCAN+rVV10": 0.0, "PBEsol": -0.05, "RPBE": -0.03}, {"member": "the B step (close-packed, with a triangular microfacet) on Ru(0001)", "r²SCAN+rVV10": 0.03, "PBEsol": -0.04, "RPBE": -0.05}, {"member": "the B step (close-packed, with a triangular microfacet) on fcc Co(111)", "r²SCAN+rVV10": 0.0, "PBEsol": 0.04, "RPBE": -0.04}, {"member": "the step along [1-11] on Mo(110)", "r²SCAN+rVV10": -0.28, "PBEsol": -0.28, "RPBE": -0.3}, {"member": "the step along [1-11] on W(110)", "r²SCAN+rVV10": -0.68, "PBEsol": -0.66, "RPBE": -0.69}], "agreement": {"margin": 0.05, "all methods": {"on_each_member's_sign": {"agree": 4, "disagree": 0, "too_close_to_tell": 5}, "on_each_pair's_order": {"agree": 26, "disagree": 0, "too_close_to_tell": 10}}, "PBEsol against r²SCAN+rVV10": {"on_each_member's_sign": {"agree": 5, "disagree": 0, "too_close_to_tell": 4}, "on_each_pair's_order": {"agree": 28, "disagree": 0, "too_close_to_tell": 8}, "mean_difference": -0.03, "mean_absolute_difference_as_percent_of_the_mean_size": 22.8, "mean_absolute_difference_in_changes_between_members_as_percent_of_their_mean_size": 14.9}, "RPBE against r²SCAN+rVV10": {"on_each_member's_sign": {"agree": 4, "disagree": 0, "too_close_to_tell": 5}, "on_each_pair's_order": {"agree": 26, "disagree": 0, "too_close_to_tell": 10}, "mean_difference": -0.0356, "mean_absolute_difference_as_percent_of_the_mean_size": 19.9, "mean_absolute_difference_in_changes_between_members_as_percent_of_their_mean_size": 15.3}}}, {"quantity": "the energy added on the terrace, relative to that in the terrace, in eV", "methods_and_checks": [{"for": ["the A step (close-packed, with a square microfacet) on Ru(0001)", "the B step (close-packed, with a triangular microfacet) on Ir(111)", "the B step (close-packed, with a triangular microfacet) on Pt(111)", "the B step (close-packed, with a triangular microfacet) on Rh(111)", "the B step (close-packed, with a triangular microfacet) on Ru(0001)", "the step along [1-11] on Mo(110)", "the step along [1-11] on W(110)"], "about": "Single points in VASP on PBEsol's structures, each stretched to the method's own bulk lattice, at 0 K and with no reconstruction. The method missed our check of whether guests gather at steps: r²SCAN+rVV10 matched 27 of 29 observations on our usual k-mesh, but so does always guessing steps. The cell's size is the largest numerical error that we found. In PBEsol tests of guests on Cu, Mo and Ru, terraces about 1.5 times as wide moved the binding by 0.01 to 0.12 eV, which is 5 to 40% of those over 0.1 eV."}, {"for": ["the B step (close-packed, with a triangular microfacet) on Al(111)"], "about": "Single points in VASP on PBEsol's structures, each stretched to the method's own bulk lattice, at 0 K and with no reconstruction. The k-mesh is about 1.7 times as dense each way as our usual one. The method missed our check of whether guests gather at steps: r²SCAN+rVV10 matched 27 of 29 observations on our usual k-mesh, but so does always guessing steps. The cell's size is the largest numerical error that we found. In PBEsol tests of guests on Cu, Mo and Ru, terraces about 1.5 times as wide moved the binding by 0.01 to 0.12 eV, which is 5 to 40% of those over 0.1 eV."}, {"for": ["the B step (close-packed, with a triangular microfacet) on fcc Co(111)"], "about": "Single points in VASP on PBEsol's structures, each stretched to the method's own bulk lattice, at 0 K and with no reconstruction. The method missed our check of whether guests gather at steps: r²SCAN+rVV10 matched 27 of 29 observations on our usual k-mesh, but so does always guessing steps. The cell's size is the largest numerical error that we found. In PBEsol tests of guests on Cu, Mo and Ru, terraces about 1.5 times as wide moved the binding by 0.01 to 0.12 eV, which is 5 to 40% of those over 0.1 eV. For cobalt, r²SCAN+rVV10 may be unreliable. Unlike PBEsol, RPBE and the LDA, it puts the fcc crystal below the hcp one in our runs, and its energies of steps on fcc Co(100) are 53 to 71% above PBEsol's."}], "members": [{"member": "the A step (close-packed, with a square microfacet) on Ru(0001)", "r²SCAN+rVV10": 0.65, "PBEsol": 0.6, "RPBE": 0.43}, {"member": "the B step (close-packed, with a triangular microfacet) on Al(111)", "r²SCAN+rVV10": 1.18, "PBEsol": 1.05, "RPBE": 0.83}, {"member": "the B step (close-packed, with a triangular microfacet) on Ir(111)", "r²SCAN+rVV10": 0.33, "PBEsol": 0.3, "RPBE": 0.16}, {"member": "the B step (close-packed, with a triangular microfacet) on Pt(111)", "note": "This metal is nearly magnetic, and spin wasn't tried, so r²SCAN+rVV10's values may not be of its lowest state.", "r²SCAN+rVV10": 0.61, "PBEsol": 0.58, "RPBE": 0.44}, {"member": "the B step (close-packed, with a triangular microfacet) on Rh(111)", "note": "This metal is nearly magnetic, and spin wasn't tried, so r²SCAN+rVV10's values may not be of its lowest state.", "r²SCAN+rVV10": 0.7, "PBEsol": 0.67, "RPBE": 0.51}, {"member": "the B step (close-packed, with a triangular microfacet) on Ru(0001)", "r²SCAN+rVV10": 0.65, "PBEsol": 0.6, "RPBE": 0.43}, {"member": "the B step (close-packed, with a triangular microfacet) on fcc Co(111)", "r²SCAN+rVV10": 0.53, "PBEsol": 0.62, "RPBE": 0.37}, {"member": "the step along [1-11] on Mo(110)", "r²SCAN+rVV10": 0.31, "PBEsol": 0.3, "RPBE": 0.14}, {"member": "the step along [1-11] on W(110)", "r²SCAN+rVV10": -0.14, "PBEsol": -0.12, "RPBE": -0.29}], "agreement": {"margin": 0.05, "all methods": {"on_each_member's_sign": {"agree": 9, "disagree": 0}, "on_each_pair's_order": {"agree": 26, "disagree": 0, "too_close_to_tell": 10}}, "PBEsol against r²SCAN+rVV10": {"on_each_member's_sign": {"agree": 9, "disagree": 0}, "on_each_pair's_order": {"agree": 26, "disagree": 0, "too_close_to_tell": 10}, "mean_difference": -0.0244, "mean_absolute_difference_as_percent_of_the_mean_size": 8.6, "mean_absolute_difference_in_changes_between_members_as_percent_of_their_mean_size": 16.2}, "RPBE against r²SCAN+rVV10": {"on_each_member's_sign": {"agree": 9, "disagree": 0}, "on_each_pair's_order": {"agree": 30, "disagree": 0, "too_close_to_tell": 6}, "mean_difference": -0.2, "mean_absolute_difference_as_percent_of_the_mean_size": 35.3, "mean_absolute_difference_in_changes_between_members_as_percent_of_their_mean_size": 15.3}}}]}